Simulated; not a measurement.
{"reaction": "InCl3 + BH3 → InHCl2 + BH2Cl", "what": "Exchange of ligands in the gas: Cl on In changes places with H on the B of BH3.", "about": "One reaction of two uncharged molecules in the gas. The first is a precursor for atomic layer or chemical vapour deposition, a fragment of one or the product of its earlier exchanges, and the other a co-reactant, etchant, by-product or radical that it may meet. Such reactions run where doses overlap, and are only analogues of those on a surface. The reaction was listed by rule, so the same pair may react faster in another way, and its molecules may never have been made. Each is taken as a monomer, though some, such as BH3 and many of Al's, dimerise. Formulas show which atoms are joined, and no multiple bonds.", "method": {"program": "PySCF 2.15.1, in Gaussian basis sets with density fitting. Elements beyond Kr have scalar-relativistic core potentials, and lighter ones no relativity.", "search": "The learned potential OrbMol-v2 searched each molecule's shapes, conformers and spins. It sought the path from random guesses with the bonds half made, and by drawing the free molecules together, and followed each saddle down on both sides. Isomers of one complex are taken to interconvert freely.", "structures": "The lowest few forms of each molecule and the lowest path's saddles were relaxed in ωB97X-D3(BJ), in def2-TZVP with def2-SVP on C and H. So were that path's intermediates, and the reactants' complex and the deepest one where the potential binds them by over 34 kJ/mol, in one whole spin. That functional also gave the harmonic vibrations (by finite differences), the dipoles, the Mayer bond orders and the Hirshfeld charges, whose free atoms are spherical, spin-restricted Hartree–Fock ones.", "energies": "Single points on those structures in def2-TZVPD, with no counterpoise correction. ωB97M-V is the main method, and each molecule has the spin that is lowest in it. Open shells are unrestricted, and so is a singlet saddle, pair's complex or molecule with a partly filled d shell, where ωB97X-D3(BJ) finds that lower. Those states were tested for stability only in that functional, from which the others start. The d⁰ molecules of Cr, Ru and Os were tested too, unless a doubt says otherwise, but are taken as open shells only where all four functionals prefer that by 8 kJ/mol or more, since exact exchange favours it. Other singlet molecules are restricted and untested. r²SCAN has no exact exchange, and usually puts barriers too low. Spin–orbit coupling is left out, but for the levels of free O, OH and halogen atoms, which are from separate first-order PBE0 runs in our DFT code.", "CCSD(T)": "On restricted Hartree–Fock orbitals with a frozen core, in def2-TZVPP, plus MP2's change on going to def2-QZVPP. It isn't extrapolated to a complete basis. Transition metals' outer s and p shells, and the d shells of Ga to Br and In to I, are correlated in these valence bases with no counterpoise correction, which overbinds their saddles and complexes (by up to 26 kJ/mol, or 39%, in a few tests in MP2).", "thermal_terms": "Ideal gases at 1 bar, of rigid rotors with unscaled harmonic vibrations, each in one conformer. The entropy of modes under about 100 cm⁻¹ is damped by Grimme's formula. All the methods share these terms.", "rates": "Transition-state theory from the free reactants over each saddle, with Eckart's tunnelling. That is in series with their meeting, as hard spheres 5 Å across, and with the products' parting, by detailed balance with such a meeting (or for a single product, with its falling apart at kT/h). They're forward rates, in the limit of high pressure, with any complex in a steady state. An error of 10 kJ/mol changes one eightfold at 300 °C. The shared entropies' error can be tenfold too, and isn't in the spread."}, "known_errors": ["Against measurements on small molecules, ωB97M-V missed three of our five marks. Its reaction enthalpies are off by 7 kJ/mol on average (8%) in 27 cases with no transition metal, which passed, and by 20 (24%) in 14 with one, which missed. Its 16 rates of abstraction are off threefold on average, which passed. Its 12 other rates are off twentyfold, and their changes between like cases by 106%, which missed. The worst are its only two of transition metals: Ti(NMe2)4 with NH3 is ten million times too slow, for no known reason, and Fe(CO)4 with H2, which changes spin, 20,000 times too fast. Its 20 activation energies are off by 7 kJ/mol (42%), which missed. In that order CCSD(T), which lacks that Ti case, is off by 6%, 16%, elevenfold, eightfold and 21%. Four more cases have no calculated rate. Nearly all the rates are of silanes and germanes, and none is of Mo, W, Ru, Rh or Ir, nor of an exchange between centres, a silylation, an addition to an oxo or a transfer of O.", "In 47 random cases with a rate, most of them small, a separate search from other random starts gave one over ten times higher in 1 (2%), by 300,000 times, and over ten times lower in 2.", "DFT refines only the potential's lowest saddle for a stage, unless that fails. "], "molecules": {"InCl3": {"spin": "singlet", "reacting_bonds": ["In–Cl 2.28 Å, order 1.06"], "charges_e": ["In +0.67"], "dipole_D": 0.01, "symmetry_number": 6}, "BH3": {"spin": "singlet", "reacting_bonds": ["B–H 1.20 Å, order 0.98"], "charges_e": ["B +0.18"], "dipole_D": 0.0, "symmetry_number": 6}, "InHCl2": {"spin": "singlet", "reacting_bonds": ["In–H 1.69 Å, order 0.95"], "charges_e": ["In +0.62"], "dipole_D": 2.61, "symmetry_number": 2}, "BH2Cl": {"spin": "singlet", "reacting_bonds": ["B–Cl 1.74 Å, order 1.32"], "charges_e": ["B +0.17"], "dipole_D": 0.64, "symmetry_number": 2}}, "reaction_enthalpy_at_298_K_kJ_mol": {"ωB97M-V": -12.8, "PW6B95-D3(BJ)": -12.9, "PBE0-D3(BJ)": -15.4, "r²SCAN-D4": -14.8, "CCSD(T)": -6.2, "range": "9.2 kJ/mol, 74% of their mean size", "signs": "agree"}, "of_which_zero_point_kJ_mol": -0.1, "reaction_entropy_at_298_K_J_mol_K": 22.1, "ωB97M-V_reaction_free_energy_at_1_bar_kJ_mol": {"100 °C": -21.4, "200 °C": -24.1, "300 °C": -26.9, "400 °C": -29.7}, "paths": [{"whole_spin": "singlet", "tries": 64, "path": "The lowest found. A lower one may exist.", "stages": [{"no_barrier": "On the potential the free reactants can fall together into an intermediate with both the old and the new bonds with no barrier. ωB97X-D3(BJ) single points at 21 places on that approach, from +0 to -83 kJ/mol over those molecules in their lowest spins, show none over 4 kJ/mol, though one between two of them wouldn't show, and that functional and basis tend to bind more than ωB97M-V does."}, {"no_barrier": "On the potential the free products can fall together into an intermediate with both the old and the new bonds with no barrier. ωB97X-D3(BJ) single points at 18 places on that approach, from +0 to -87 kJ/mol over those molecules in their lowest spins, show none over 4 kJ/mol, though one between two of them wouldn't show, and that functional and basis tend to bind more than ωB97M-V does."}], "lowest_complexes_found": [{"what": "the products' complex", "enthalpy_over_the_free_reactants_at_298_K_kJ_mol": {"ωB97M-V": -80.0, "PW6B95-D3(BJ)": -81.3, "PBE0-D3(BJ)": -89.3, "r²SCAN-D4": -88.1, "range": "9.3 kJ/mol, 11% of their mean size", "signs": "agree"}, "entropy_at_298_K_J_mol_K": -138.9, "parting": ["In–Cl 2.50 Å, order 0.49", "B–H 3.88 Å, order 0.00"], "forming": ["In–H 1.69 Å, order 0.95", "B–Cl 1.96 Å, order 0.79"], "other_bonds_between_the_two": ["Cl–B 1.96 Å, order 0.79"], "charge_on_the_first_reactants_atoms_e": 0.2}, {"what": "an intermediate with both the old and the new bonds", "enthalpy_over_the_free_reactants_at_298_K_kJ_mol": {"ωB97M-V": -65.4, "PW6B95-D3(BJ)": -71.3, "PBE0-D3(BJ)": -78.4, "r²SCAN-D4": -77.1, "range": "13.0 kJ/mol, 18% of their mean size", "signs": "agree"}, "entropy_at_298_K_J_mol_K": -128.7, "parting": ["In–Cl 2.43 Å, order 0.54", "B–H 1.30 Å, order 0.62"], "forming": ["In–H 1.92 Å, order 0.33", "B–Cl 2.01 Å, order 0.73"], "other_bonds_between_the_two": ["In–B 2.61 Å, order 0.17"], "charge_on_the_first_reactants_atoms_e": 0.16}]}], "rates": {"no_saddle": "The methods enter only by the reaction's free energy, so their agreement says nothing of the rate's error.", "°C": [100, 200, 300, 400], "log10_rate_constant_cm3_per_molecule_and_s": {"hard spheres": [-9.2, -9.2, -9.1, -9.1]}, "ωB97M-V_log10_chance_per_collision": [0.0, 0.0, 0.0, 0.0], "ωB97M-V_limited_at_300_°C_by": "the reactants' meeting, so this is only a ceiling, and the need to line up can make the real rate far lower"}, "run_times": ["search over shapes, conformers and spins, with the learned potential OrbMol-v2, 4 runs (4 atoms): 12 to 15 s each on 4 vCPUs (AMD EPYC).", "ωB97X-D3(BJ) relaxations and vibrations, and single points in four functionals, in PySCF (4 atoms): 74 s on 8 vCPUs (AMD EPYC).", "ωB97X-D3(BJ) relaxations and vibrations, and single points in four functionals, in PySCF, 3 runs (4 atoms): 14 to 68 s each on 4 vCPUs (AMD EPYC).", "search for a reaction's path, with the learned potential OrbMol-v2 (8 atoms): 132 s on 16 vCPUs (AMD EPYC).", "ωB97X-D3(BJ) single points along a path, in PySCF, 2 runs (8 atoms): 194 to 203 s each on 8 vCPUs (AMD EPYC).", "ωB97X-D3(BJ) relaxation of a complex, its vibrations, and single points in four functionals, in PySCF, 2 runs (8 atoms): 201 to 338 s each on 8 vCPUs (AMD EPYC).", "CCSD(T) in a triple-zeta basis, and MP2 in that and a quadruple-zeta one, in PySCF (4 atoms): 120 s on 8 vCPUs (AMD EPYC).", "CCSD(T) in a triple-zeta basis, and MP2 in that and a quadruple-zeta one, in PySCF, 3 runs (4 atoms): 5 to 58 s each on 4 vCPUs (AMD EPYC)."]}